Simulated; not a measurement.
{"series": "Ti clusters on Cu(111)", "what_changes": "the number of atoms", "about": "These values are gathered from the members' own records, and the series may have further members that aren't given here. A pair of members is compared in the methods that have both. The methods disagree on it if two put it in opposite orders, each by more than any stated margin, and it's otherwise too close to tell if one is within that margin. Signs are counted likewise. A percentage is null where the mean size is within the margin. Agreement between methods doesn't show that they're right.", "quantities": [{"quantity": "binding of the last atom, against a lone adatom, in eV", "methods_and_checks": ["Slab DFT in our DFT code, on the lowest flat and heaped clusters that a search with learned potentials and DFT found. Each semilocal method relaxed those, and any hybrid's or VASP's values are single points. A positive binding is a gain. One that breaks or much stretches a bond of the slab counts as reacted, and is used only where no other was found, or where most clusters react. A cluster is heaped if an atom sits on top of others, or stands over 1.2 Å above one and clearly further from the slab, so an upright one counts. Any other is called flat, and can be tilted, puckered or even three-dimensional. Either may be a saddle. This method missed our own marks against measurements. In r²SCAN+rVV10, dimers' binding on metals had a median error of 47% (0.09 eV; always guessing the measured median gives 34%), too strong in 6 of 14, with the right sign in 10 of 11 changes over 0.1 eV. Lone atoms' binding, nearly all on metals, had a median error of 26% (0.53 eV; always guessing the measured median gives 15%), too strong in 21 of 26, with the right sign in 48 of 62 changes over 0.1 eV. Whether the flat cluster of six is the lower gave the observed wetting in 50 of 59 pairs, and wrongly said 'wets' in 9 and 'does not wet' in 0, while guessing that metals alone are wetted gets 50. No nitride, silica or passivated face was among these. The search can miss a form's lowest cluster, and the slab, its mesh or a sheet's cell can be too small. A search of twice the effort from another seed, on 25 random pairs whose surface mostly stays intact, ended over 0.1 eV lower for 8 of 129 structures and as much higher for 1 (by at most 1.2 eV, or 11% of that one's binding against free atoms). It found 6 forms that the first hadn't, and missed 3. With a denser mesh (and a metal one layer thicker) or a wider sheet, the binding per atom of 12 clusters of four against free atoms moved by at most 0.09 eV (2%). Heaped less flat moved by at most 0.11 eV (10% of its mean size), but for one case whose new search missed the lowest heap, by 2.0 eV."], "members": [{"member": "2 atoms", "r²SCAN+rVV10": 0.27, "RPBE": 0.74, "PBEsol": 0.98}, {"member": "3 atoms", "r²SCAN+rVV10": 1.04, "RPBE": 1.36, "PBEsol": 1.43}, {"member": "4 atoms", "r²SCAN+rVV10": 0.57, "RPBE": 0.91, "PBEsol": 1.15}, {"member": "5 atoms", "r²SCAN+rVV10": 0.72, "RPBE": 1.03, "PBEsol": 1.17}, {"member": "6 atoms", "note": "Its own record lists doubts.", "r²SCAN+rVV10": 0.77, "RPBE": 1.15, "PBEsol": 1.49}], "agreement": {"margin": 0.05, "all methods": {"on_each_member's_sign": {"agree": 5, "disagree": 0}, "on_each_pair's_order": {"agree": 7, "disagree": 1, "too_close_to_tell": 2}}, "RPBE against r²SCAN+rVV10": {"on_each_member's_sign": {"agree": 5, "disagree": 0}, "on_each_pair's_order": {"agree": 9, "disagree": 0, "too_close_to_tell": 1}, "mean_difference": 0.364, "mean_absolute_difference_as_percent_of_the_mean_size": 54.0, "mean_absolute_difference_in_changes_between_members_as_percent_of_their_mean_size": 21.8}, "PBEsol against r²SCAN+rVV10": {"on_each_member's_sign": {"agree": 5, "disagree": 0}, "on_each_pair's_order": {"agree": 7, "disagree": 1, "too_close_to_tell": 2}, "mean_difference": 0.57, "mean_absolute_difference_as_percent_of_the_mean_size": 84.6, "mean_absolute_difference_in_changes_between_members_as_percent_of_their_mean_size": 52.9}}}, {"quantity": "energy per atom over the bulk metal, in eV", "methods_and_checks": ["Slab DFT in our DFT code, on the lowest flat and heaped clusters that a search with learned potentials and DFT found. Each semilocal method relaxed those, and any hybrid's or VASP's values are single points. A positive binding is a gain. One that breaks or much stretches a bond of the slab counts as reacted, and is used only where no other was found, or where most clusters react. A cluster is heaped if an atom sits on top of others, or stands over 1.2 Å above one and clearly further from the slab, so an upright one counts. Any other is called flat, and can be tilted, puckered or even three-dimensional. Either may be a saddle. This method missed our own marks against measurements. In r²SCAN+rVV10, dimers' binding on metals had a median error of 47% (0.09 eV; always guessing the measured median gives 34%), too strong in 6 of 14, with the right sign in 10 of 11 changes over 0.1 eV. Lone atoms' binding, nearly all on metals, had a median error of 26% (0.53 eV; always guessing the measured median gives 15%), too strong in 21 of 26, with the right sign in 48 of 62 changes over 0.1 eV. Whether the flat cluster of six is the lower gave the observed wetting in 50 of 59 pairs, and wrongly said 'wets' in 9 and 'does not wet' in 0, while guessing that metals alone are wetted gets 50. No nitride, silica or passivated face was among these. The search can miss a form's lowest cluster, and the slab, its mesh or a sheet's cell can be too small. A search of twice the effort from another seed, on 25 random pairs whose surface mostly stays intact, ended over 0.1 eV lower for 8 of 129 structures and as much higher for 1 (by at most 1.2 eV, or 11% of that one's binding against free atoms). It found 6 forms that the first hadn't, and missed 3. With a denser mesh (and a metal one layer thicker) or a wider sheet, the binding per atom of 12 clusters of four against free atoms moved by at most 0.09 eV (2%). Heaped less flat moved by at most 0.11 eV (10% of its mean size), but for one case whose new search missed the lowest heap, by 2.0 eV."], "members": [{"member": "2 atoms", "r²SCAN+rVV10": 1.34, "RPBE": 1.5, "PBEsol": 1.49}, {"member": "3 atoms", "r²SCAN+rVV10": 1.04, "RPBE": 1.17, "PBEsol": 1.18}, {"member": "4 atoms", "r²SCAN+rVV10": 1.0, "RPBE": 1.11, "PBEsol": 1.09}, {"member": "5 atoms", "r²SCAN+rVV10": 0.95, "RPBE": 1.06, "PBEsol": 1.04}, {"member": "6 atoms", "note": "Its own record lists doubts.", "r²SCAN+rVV10": 0.91, "RPBE": 1.0, "PBEsol": 0.95}], "agreement": {"margin": 0.04, "all methods": {"on_each_member's_sign": {"agree": 5, "disagree": 0}, "on_each_pair's_order": {"agree": 8, "disagree": 0, "too_close_to_tell": 2}}, "RPBE against r²SCAN+rVV10": {"on_each_member's_sign": {"agree": 5, "disagree": 0}, "on_each_pair's_order": {"agree": 8, "disagree": 0, "too_close_to_tell": 2}, "mean_difference": 0.12, "mean_absolute_difference_as_percent_of_the_mean_size": 11.5, "mean_absolute_difference_in_changes_between_members_as_percent_of_their_mean_size": 16.8}, "PBEsol against r²SCAN+rVV10": {"on_each_member's_sign": {"agree": 5, "disagree": 0}, "on_each_pair's_order": {"agree": 8, "disagree": 0, "too_close_to_tell": 2}, "mean_difference": 0.102, "mean_absolute_difference_as_percent_of_the_mean_size": 9.7, "mean_absolute_difference_in_changes_between_members_as_percent_of_their_mean_size": 28.4}}}, {"quantity": "heaped less flat, for the whole cluster (positive if flat is lower), in eV", "methods_and_checks": ["Slab DFT in our DFT code, on the lowest flat and heaped clusters that a search with learned potentials and DFT found. Each semilocal method relaxed those, and any hybrid's or VASP's values are single points. A positive binding is a gain. One that breaks or much stretches a bond of the slab counts as reacted, and is used only where no other was found, or where most clusters react. A cluster is heaped if an atom sits on top of others, or stands over 1.2 Å above one and clearly further from the slab, so an upright one counts. Any other is called flat, and can be tilted, puckered or even three-dimensional. Either may be a saddle. This method missed our own marks against measurements. In r²SCAN+rVV10, dimers' binding on metals had a median error of 47% (0.09 eV; always guessing the measured median gives 34%), too strong in 6 of 14, with the right sign in 10 of 11 changes over 0.1 eV. Lone atoms' binding, nearly all on metals, had a median error of 26% (0.53 eV; always guessing the measured median gives 15%), too strong in 21 of 26, with the right sign in 48 of 62 changes over 0.1 eV. Whether the flat cluster of six is the lower gave the observed wetting in 50 of 59 pairs, and wrongly said 'wets' in 9 and 'does not wet' in 0, while guessing that metals alone are wetted gets 50. No nitride, silica or passivated face was among these. The search can miss a form's lowest cluster, and the slab, its mesh or a sheet's cell can be too small. A search of twice the effort from another seed, on 25 random pairs whose surface mostly stays intact, ended over 0.1 eV lower for 8 of 129 structures and as much higher for 1 (by at most 1.2 eV, or 11% of that one's binding against free atoms). It found 6 forms that the first hadn't, and missed 3. With a denser mesh (and a metal one layer thicker) or a wider sheet, the binding per atom of 12 clusters of four against free atoms moved by at most 0.09 eV (2%). Heaped less flat moved by at most 0.11 eV (10% of its mean size), but for one case whose new search missed the lowest heap, by 2.0 eV."], "members": [{"member": "4 atoms", "r²SCAN+rVV10": 0.9, "RPBE": 0.48, "PBEsol": 0.86}, {"member": "5 atoms", "r²SCAN+rVV10": 0.34, "RPBE": 0.09, "PBEsol": 0.39}, {"member": "6 atoms", "note": "Its own record lists doubts.", "r²SCAN+rVV10": 0.13, "RPBE": -0.01, "PBEsol": 0.43}], "agreement": {"margin": 0.05, "all methods": {"on_each_member's_sign": {"agree": 2, "disagree": 0, "too_close_to_tell": 1}, "on_each_pair's_order": {"agree": 2, "disagree": 0, "too_close_to_tell": 1}}, "RPBE against r²SCAN+rVV10": {"on_each_member's_sign": {"agree": 2, "disagree": 0, "too_close_to_tell": 1}, "on_each_pair's_order": {"agree": 3, "disagree": 0}, "mean_difference": -0.27, "mean_absolute_difference_as_percent_of_the_mean_size": 59.1, "mean_absolute_difference_in_changes_between_members_as_percent_of_their_mean_size": 36.4}, "PBEsol against r²SCAN+rVV10": {"on_each_member's_sign": {"agree": 3, "disagree": 0}, "on_each_pair's_order": {"agree": 2, "disagree": 0, "too_close_to_tell": 1}, "mean_difference": 0.103, "mean_absolute_difference_as_percent_of_the_mean_size": 28.5, "mean_absolute_difference_in_changes_between_members_as_percent_of_their_mean_size": 44.2}}}]}